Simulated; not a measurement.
{"formula": "PdMo6Te6", "space_group": "C2", "property": "Bader charges", "method": {"name": "r²SCAN+rVV10, with Bader's analysis of the density", "program": "our DFT code", "known_error": "In our tests on over 100 crystals, our DFT code's and VASP's mean charges of an element differed by 0.01 e in the median, and by about 0.3 e at most, in perchlorates, where our DFT code's match a calculation with all the electrons."}, "notes": ["Sites are numbered by element in the order of the structure's list, and are given only where an element's atoms differ by 0.05 e or more.", "A Bader charge is not an oxidation state: in a salt it's usually smaller, and in an alloy it also counts how the atoms share the space.", "Our own script averages the atoms' charges, and gives any maximum of the density on a bond between two like atoms of a non-metal or metalloid to those atoms.", "Electrons between the atoms, as in an electride, count as an atom's unless the density has a maximum there.", "The values leave out spin–orbit coupling."], "structure": {"cell": {"a": 17.397, "b": 4.584, "c": 9.495, "beta": 122.13}, "sites": [["Pd", "2a", 0, 0, 0], ["Mo", "4c", 0.1447, 0.7737, 0.9104], ["Mo", "4c", 0.2011, 0.2707, 0.098], ["Mo", "4c", 0.1943, 0.272, 0.8145], ["Te", "4c", 0.0281, 0.2895, 0.79], ["Te", "4c", 0.1304, 0.7728, 0.6029], ["Te", "4c", 0.1578, 0.7576, 0.2249]], "relaxed_in": "r²SCAN+rVV10", "starting_structure": "a guess, made by putting other elements into another crystal's structure, and relaxing or resizing it with learned potentials"}, "values": {"mean_charges_e": {"Pd": -0.22, "Mo": 0.47, "Te": -0.43}, "charges_of_unlike_sites_e": {"Te1": -0.39, "Te2": -0.51, "Te3": -0.4}, "mean_basin_volumes_Å3": {"Pd": 20.3, "Mo": 15.2, "Te": 34.8}}, "ground_state": {"method": "r²SCAN+rVV10", "program": "our DFT code", "energy_above_hull_meV_per_atom": 16, "magnetic_order": "none"}, "run_times": {"this_property": ["Our DFT code, r²SCAN+rVV10 single point with Bader charges (13 atoms, 288 k-points): 39 s on 16 vCPUs (AMD EPYC)."]}}